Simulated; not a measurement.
{"material": "P6₃/mmc WS₂(0001) on Pm-3m Ca₃PN(110)", "family": "junctions of semiconductors and insulators", "design": {"substrate": "Ca3PN", "film": "WS2", "fit": 1}, "method": "One abrupt interface between two stoichiometric slabs in vacuum, at 0 K, with the film strained to the substrate. Indices are on the axes of each space group's standard setting. Each crystal was relaxed beforehand in r²SCAN+rVV10 in VASP. The learned potential PET-MAD ranked its faces and endings, and with D3 chose the arrangement, and but for magnetic metals and some other magnets set the film's thinning and inner displacements and each slab's far face, which DFT holds as they are. r²SCAN+rVV10 in our DFT code (PAW, 480 eV, dipole correction) relaxed up to 6 Å on each side of the interface, and the same atoms of each slab alone, for up to three pairs of endings. The values are those of the pair with the highest work of separation less the cost of its two cuts, which is the potential's less what the bare slabs gain in DFT. Band edges are those of the unstrained bulk crystals in HSE06, plus any spin–orbit shift from r²SCAN in VASP, lined up by the atoms' potentials in each slab's middle, and followed to the interface along any field there.", "check_against_measurements": {"summary": "The valence offsets were compared with published measurements on 103 pairs, whatever face was measured, and the conduction offsets on 40, many of them derived from measured gaps. They were 0.91 and 0.93 eV off (root mean square). Half of the valence offsets were within 0.38 eV, but 19 missed by over 1 eV, and the worst by 3.9 eV. Sorted afterwards, those with a face that is said to be made neutral by a partly filled plane, or with a warning of a field, did no better than predicting no change, and those with a gap of over 6 eV were about 1.2 eV off. The work and the dipole are unchecked. About a fifth of the library was added after this comparison: most of its magnets, ordered alloys and semimetals, every crystal of over 24 atoms, and those with Pr, Nd or a noble gas.", "properties": {"valence offset": {"bar": "missed, with a mean error in a change of 0.92 eV, against a bar of 0.35 and 1.76 for predicting no change", "least_change_taken_as_resolved": "0.95 eV"}, "conduction offset": {"bar": "missed, with a mean error in a change of 0.70 eV, against a bar of 0.35 and 1.42 for predicting no change", "least_change_taken_as_resolved": "0.95 eV"}}}, "warnings": ["Nothing tests how far the two crystals would react in time, or whether this interface could be grown. Other faces, endings or oxygen contents can give very different values."], "caution": "Some of these results are doubtful; see the notes after them.", "substrate": {"formula": "Ca3PN", "space_group": "Pm-3m", "lattice_lengths_A": [4.697, 4.697, 4.697], "face": "(110)", "cells_in_the_ending": 1, "outer_planes_before_relaxing": "Ca, CaPN at 1.7 Å (the cut goes through a plane of Ca₂, and leaves it partly filled, with Ca)", "on_the_relaxed_bare_face": "each element's outermost atom lies at a depth of 0.0 Å for Ca, 1.0 Å for N and 1.3 Å for P", "hse06_gap_eV": 1.62, "r2scan_rvv10_gap_without_spin_orbit_coupling_eV": 1.11, "spin_orbit_coupling_included": false, "bare_ionisation_energy_eV": 2.2, "bare_electron_affinity_eV": 0.59}, "film": {"formula": "WS2", "space_group": "P6_3/mmc", "lattice_lengths_A": [3.167, 3.167, 12.419], "face": "(0001)", "cells_in_the_ending": 1, "outer_planes_before_relaxing": "S, W at 1.6 Å", "on_the_relaxed_bare_face": "each element's outermost atom lies at a depth of 0.0 Å for S and 1.6 Å for W", "note": "The lattice lengths are the unstrained crystal's, and the bare levels the strained film's.", "hse06_gap_eV": 1.5, "r2scan_rvv10_gap_without_spin_orbit_coupling_eV": 1.11, "spin_orbit_coupling_included": true, "bare_ionisation_energy_eV": 5.39, "bare_electron_affinity_eV": 3.88}, "fit": "11 cells of WS₂(0001) on 3 of Ca₃PN(110), with [5-4-10] along [1-11], in 93.6 Å² and 237 atoms; the film is strained by +2.2% and −4.2% in the plane and +1.2% along its normal", "values": {"valence_offset_eV": -0.9, "conduction_offset_eV": -1.01, "work_of_separation_J_per_m2": 0.6, "shortest_distance_across_A": 2.89, "interface_dipole_eV": 2.28, "alignment": "staggered (type II), with the lower conduction edge in WS₂ and the higher valence edge in Ca₃PN"}, "standard_errors": {"valence_offset_eV": 0.2, "conduction_offset_eV": 0.2, "interface_dipole_eV": 0.2}, "definitions": {"valence_offset_eV": "The film's valence edge less the substrate's.", "conduction_offset_eV": "The film's conduction edge less the substrate's.", "work_of_separation_J_per_m2": "The energy to part the interface into two relaxed slabs, with the film still strained.", "shortest_distance_across_A": "The shortest distance between an atom of the substrate and one of the film.", "interface_dipole_eV": "How far joining raises the film's levels against the substrate's, from where a common vacuum level puts them.", "standard_errors": "Rough allowances for tied endings, a field in a slab, charge in r²SCAN's bands or a semimetal's gap on the k-mesh. They aren't statistical, and leave out the method's own error."}, "search": ["the learned potential PET-MAD, with D3's dispersion, relaxed 32 placings, and has a work of separation of 1.14 J/m² for this one", "Ca₃PN ends, before relaxing and in one cell of its face, in Ca, CaPN at 1.7 Å (the cut goes through a plane of Ca₂, and leaves it partly filled, with Ca)", "WS₂ ends, before relaxing and in one cell of its face, in S, W at 1.6 Å"], "other_endings": [], "bonding": "shortest distance across 2.89 Å (S–Ca, the film's atom first); contacts within 1.17 times their covalent radii and 0.7 Å of both atoms' shortest: S–Ca 9.6 per nm² at 2.89–3.27 Å", "structure": {"cell_A": [[4.697, 6.643, 0.0], [-9.395, 6.643, 0.0], [0.0, 0.0, 60.48]], "symbols": "Ca Ca P N Ca Ca Ca P N Ca Ca Ca P N Ca Ca Ca P N Ca Ca Ca P N Ca Ca Ca P N Ca Ca Ca P N Ca Ca Ca P N Ca Ca Ca P N Ca Ca Ca P N Ca Ca Ca P N Ca Ca Ca P N Ca Ca Ca P N Ca Ca Ca P N Ca Ca Ca P N Ca Ca Ca P N Ca Ca Ca P N Ca Ca Ca P N Ca Ca Ca P N Ca Ca Ca P N Ca Ca Ca P N Ca S W S S W S S W S S W S S W S S W S S W S S W S S W S S W S S W S S W S S W S S W S S W S S W S S W S S W S S W S S W S S W S S W S S W S S W S S W S S W S S W S S W S S W S S W S S W S S W S S W S S W S S W S S W S S W S S W S S W S S W S S W S S W S S W S S W S", "substrate_atoms": 105, "positions_from_the_learned_potential_A": [[-7.05, 5.43, 7.03], [-4.7, 9.73, 8.06], [-4.7, 6.52, 8.37], [-2.35, 10.11, 8.09], [-2.35, 8.06, 9.55], [-2.35, 11.34, 10.05], [-4.7, 6.69, 11.45], [-4.7, 9.92, 11.52], [-2.35, 6.62, 11.44], [-7.05, 4.98, 13.1], [-2.35, 8.3, 13.1], [-4.7, 9.96, 14.76], [-4.7, 6.64, 14.76], [-2.35, 9.96, 14.76], [-2.35, 8.3, 16.42], [-7.05, 4.98, 16.42], [-4.7, 6.64, 18.08], [-4.7, 9.96, 18.08], [-2.35, 6.64, 18.08], [-7.05, 4.98, 19.74], [-2.35, 8.3, 19.74], [-4.7, 9.96, 21.4], [-4.7, 6.64, 21.4], [-2.35, 9.96, 21.4], [-2.35, 8.3, 23.06], [-7.05, 4.98, 23.06], [-4.7, 6.65, 24.75], [-4.71, 9.94, 24.49], [-2.35, 6.62, 24.71], [-2.38, 11.31, 26.2], [-2.35, 8.07, 26.66], [-4.69, 9.47, 28.63], [-4.69, 6.5, 27.76], [-2.37, 10.03, 28.13], [-7.09, 5.47, 29.23], [2.34, 5.43, 7.03], [-0.0, 3.08, 8.06], [-4.7, 13.17, 8.37], [2.34, 3.47, 8.09], [-7.05, 8.06, 9.55], [2.35, 4.7, 10.05], [-0.0, 0.04, 11.45], [-0.01, 3.27, 11.52], [-7.05, 6.62, 11.44], [2.35, 4.98, 13.1], [-7.05, 8.3, 13.1], [0.0, 3.32, 14.76], [0.0, 0.0, 14.76], [2.35, 3.32, 14.76], [-7.05, 8.3, 16.42], [2.35, 4.98, 16.42], [0.0, 0.0, 18.08], [0.0, 3.32, 18.08], [-7.05, 6.64, 18.08], [2.35, 4.98, 19.74], [-7.05, 8.3, 19.74], [0.0, 3.32, 21.4], [0.0, 0.0, 21.4], [2.35, 3.32, 21.4], [-7.05, 8.3, 23.06], [2.35, 4.98, 23.06], [-0.0, 0.07, 24.74], [-0.0, 3.31, 24.48], [-7.05, 6.62, 24.71], [2.4, 4.66, 26.18], [-7.01, 8.07, 26.63], [0.02, 2.82, 28.53], [-4.71, 13.19, 27.71], [2.35, 3.36, 28.1], [2.33, 5.42, 29.18], [-2.35, 5.43, 7.03], [-0.0, 9.73, 8.06], [-0.01, 6.52, 8.37], [-2.35, 3.47, 8.09], [2.35, 8.06, 9.55], [-2.35, 4.7, 10.05], [-0.0, 6.69, 11.45], [-0.01, 9.92, 11.52], [2.35, 6.62, 11.44], [-2.35, 4.98, 13.1], [-2.35, 1.66, 13.1], [0.0, 9.96, 14.76], [0.0, 6.64, 14.76], [-2.35, 3.32, 14.76], [-2.35, 1.66, 16.42], [-2.35, 4.98, 16.42], [0.0, 6.64, 18.08], [-4.7, 3.32, 18.08], [2.35, 6.64, 18.08], [-2.35, 4.98, 19.74], [-2.35, 1.66, 19.74], [-4.7, 3.32, 21.4], [0.0, 6.64, 21.4], [-2.35, 3.32, 21.4], [-2.35, 1.66, 23.06], [-2.35, 4.98, 23.06], [0.0, 6.66, 24.75], [-0.01, 9.95, 24.48], [2.35, 6.62, 24.7], [-2.36, 4.66, 26.18], [2.32, 8.07, 26.65], [-0.02, 9.54, 28.63], [-0.0, 6.56, 27.73], [-2.33, 3.36, 28.1], [-2.28, 5.38, 29.21], [-7.06, 5.92, 53.45], [-4.2, 12.37, 51.88], [-7.06, 5.91, 50.31], [-4.2, 12.41, 47.26], [-7.06, 5.95, 45.69], [-4.2, 12.41, 44.11], [-7.05, 5.96, 40.97], [-4.2, 12.41, 39.4], [-7.05, 5.96, 37.83], [-4.19, 12.46, 34.78], [-7.04, 5.99, 33.21], [-4.18, 12.44, 31.63], [-1.94, 9.54, 53.45], [-3.78, 9.35, 51.88], [-1.94, 9.53, 50.31], [-3.77, 9.39, 47.26], [-1.93, 9.58, 45.69], [-3.77, 9.39, 44.11], [-1.93, 9.58, 40.97], [-3.77, 9.39, 39.4], [-1.93, 9.58, 37.83], [-3.76, 9.43, 34.79], [-1.92, 9.61, 33.2], [-3.77, 9.43, 31.63], [-4.5, 7.73, 53.45], [-6.34, 7.54, 51.88], [-4.5, 7.72, 50.31], [-6.33, 7.58, 47.26], [-4.49, 7.77, 45.69], [-6.33, 7.58, 44.11], [-4.49, 7.77, 40.97], [-6.33, 7.58, 39.4], [-4.49, 7.77, 37.83], [-6.33, 7.62, 34.78], [-4.5, 7.81, 33.21], [-6.33, 7.61, 31.61], [1.05, 8.33, 53.45], [-0.79, 8.14, 51.88], [1.05, 8.33, 50.31], [-0.78, 8.18, 47.26], [1.06, 8.37, 45.69], [-0.78, 8.18, 44.11], [1.06, 8.37, 40.97], [-0.78, 8.18, 39.4], [1.06, 8.37, 37.83], [-0.77, 8.22, 34.78], [1.06, 8.42, 33.2], [-0.77, 8.23, 31.61], [-1.51, 6.52, 53.45], [-3.35, 6.33, 51.88], [-1.51, 6.52, 50.31], [-3.34, 6.37, 47.26], [-1.5, 6.56, 45.69], [-3.34, 6.37, 44.11], [-1.5, 6.56, 40.97], [-3.34, 6.37, 39.4], [-1.5, 6.56, 37.83], [-3.33, 6.42, 34.79], [-1.48, 6.6, 33.2], [-3.34, 6.42, 31.66], [-4.07, 4.71, 53.45], [-5.91, 4.52, 51.88], [-4.07, 4.7, 50.31], [-5.91, 4.56, 47.26], [-4.07, 4.75, 45.69], [-5.91, 4.56, 44.11], [-4.06, 4.75, 40.97], [-5.9, 4.56, 39.4], [-4.07, 4.75, 37.83], [-5.9, 4.6, 34.79], [-4.05, 4.79, 33.23], [-5.87, 4.59, 31.65], [-0.66, 0.48, 53.45], [2.2, 6.93, 51.88], [-0.66, 0.48, 50.31], [2.21, 6.97, 47.26], [-0.65, 0.52, 45.69], [2.21, 6.97, 44.11], [-0.65, 0.52, 40.97], [2.21, 6.98, 39.4], [-0.65, 0.52, 37.83], [2.22, 7.01, 34.77], [-0.64, 0.56, 33.19], [2.22, 7.03, 31.63], [1.48, 5.31, 53.45], [-0.36, 5.12, 51.88], [1.48, 5.31, 50.31], [-0.36, 5.16, 47.26], [1.48, 5.35, 45.69], [-0.35, 5.16, 44.11], [1.49, 5.35, 40.97], [-0.35, 5.16, 39.4], [1.49, 5.35, 37.83], [-0.34, 5.2, 34.77], [1.49, 5.39, 33.2], [-0.34, 5.19, 31.61], [-1.08, 3.5, 53.45], [-2.92, 3.31, 51.88], [-1.08, 3.5, 50.31], [-2.92, 3.35, 47.26], [-1.08, 3.54, 45.69], [-2.92, 3.35, 44.11], [-1.08, 3.54, 40.97], [-2.91, 3.35, 39.4], [-1.08, 3.54, 37.83], [-2.9, 3.38, 34.78], [-1.07, 3.58, 33.2], [-2.92, 3.41, 31.63], [-4.93, 10.75, 53.45], [2.63, 3.91, 51.88], [-4.93, 10.74, 50.31], [2.63, 3.95, 47.26], [-4.92, 10.79, 45.69], [2.63, 3.95, 44.11], [-4.92, 10.79, 40.97], [2.64, 3.96, 39.4], [-4.92, 10.79, 37.83], [2.64, 3.99, 34.78], [-4.9, 10.82, 33.21], [2.66, 3.99, 31.65], [-7.49, 8.93, 53.45], [0.07, 2.1, 51.88], [-7.49, 8.93, 50.31], [0.07, 2.14, 47.26], [-7.48, 8.97, 45.69], [0.07, 2.14, 44.11], [-7.48, 8.98, 40.97], [0.07, 2.15, 39.4], [-7.48, 8.98, 37.83], [0.08, 2.18, 34.77], [-7.48, 9.01, 33.2], [0.08, 2.19, 31.61]], "relaxed_positions_A": [[-7.05, 5.43, 7.03], [-4.7, 9.73, 8.06], [-4.7, 6.52, 8.37], [-2.35, 10.11, 8.09], [-2.35, 8.06, 9.55], [-2.35, 11.34, 10.05], [-4.7, 6.69, 11.45], [-4.7, 9.92, 11.52], [-2.35, 6.62, 11.44], [-7.05, 4.98, 13.1], [-2.35, 8.3, 13.1], [-4.7, 9.96, 14.76], [-4.7, 6.64, 14.76], [-2.35, 9.96, 14.76], [-2.35, 8.3, 16.42], [-7.05, 4.98, 16.42], [-4.7, 6.64, 18.08], [-4.7, 9.96, 18.08], [-2.35, 6.64, 18.08], [-7.05, 4.98, 19.74], [-2.35, 8.3, 19.74], [-4.7, 9.96, 21.4], [-4.7, 6.64, 21.4], [-2.35, 9.96, 21.4], [-2.35, 8.3, 23.06], [-7.05, 4.98, 23.06], [-4.7, 6.65, 24.76], [-4.7, 9.93, 24.56], [-2.35, 6.61, 24.73], [-2.38, 11.32, 26.19], [-2.35, 8.09, 26.64], [-4.68, 9.56, 28.5], [-4.68, 6.53, 27.81], [-2.36, 10.09, 28.14], [-7.07, 5.51, 29.2], [2.34, 5.43, 7.03], [-0.0, 3.08, 8.06], [-4.7, 13.17, 8.37], [2.34, 3.47, 8.09], [-7.05, 8.06, 9.55], [2.35, 4.7, 10.05], [-0.0, 0.04, 11.45], [-0.01, 3.27, 11.52], [-7.05, 6.62, 11.44], [2.35, 4.98, 13.1], [-7.05, 8.3, 13.1], [0.0, 3.32, 14.76], [0.0, 0.0, 14.76], [2.35, 3.32, 14.76], [-7.05, 8.3, 16.42], [2.35, 4.98, 16.42], [0.0, 0.0, 18.08], [0.0, 3.32, 18.08], [-7.05, 6.64, 18.08], [2.35, 4.98, 19.74], [-7.05, 8.3, 19.74], [0.0, 3.32, 21.4], [0.0, 0.0, 21.4], [2.35, 3.32, 21.4], [-7.05, 8.3, 23.06], [2.35, 4.98, 23.06], [-0.0, 0.06, 24.75], [0.0, 3.3, 24.55], [-7.05, 6.61, 24.73], [2.39, 4.67, 26.17], [-7.02, 8.08, 26.63], [0.01, 2.88, 28.43], [-4.71, 13.18, 27.77], [2.35, 3.4, 28.11], [2.31, 5.45, 29.17], [-2.35, 5.43, 7.03], [-0.0, 9.73, 8.06], [-0.01, 6.52, 8.37], [-2.35, 3.47, 8.09], [2.35, 8.06, 9.55], [-2.35, 4.7, 10.05], [-0.0, 6.69, 11.45], [-0.01, 9.92, 11.52], [2.35, 6.62, 11.44], [-2.35, 4.98, 13.1], [-2.35, 1.66, 13.1], [0.0, 9.96, 14.76], [0.0, 6.64, 14.76], [-2.35, 3.32, 14.76], [-2.35, 1.66, 16.42], [-2.35, 4.98, 16.42], [0.0, 6.64, 18.08], [-4.7, 3.32, 18.08], [2.35, 6.64, 18.08], [-2.35, 4.98, 19.74], [-2.35, 1.66, 19.74], [-4.7, 3.32, 21.4], [0.0, 6.64, 21.4], [-2.35, 3.32, 21.4], [-2.35, 1.66, 23.06], [-2.35, 4.98, 23.06], [0.0, 6.66, 24.75], [-0.0, 9.94, 24.56], [2.35, 6.61, 24.72], [-2.35, 4.67, 26.18], [2.33, 8.08, 26.63], [-0.01, 9.63, 28.47], [-0.0, 6.58, 27.77], [-2.33, 3.41, 28.11], [-2.28, 5.44, 29.19], [-7.08, 5.93, 53.55], [-4.23, 12.38, 51.97], [-7.09, 5.92, 50.4], [-4.22, 12.42, 47.35], [-7.08, 5.97, 45.78], [-4.22, 12.42, 44.2], [-7.08, 5.97, 41.06], [-4.22, 12.42, 39.49], [-7.08, 5.97, 37.92], [-4.19, 12.46, 34.81], [-7.05, 6.0, 33.24], [-4.19, 12.44, 31.65], [-1.96, 9.55, 53.55], [-3.8, 9.36, 51.97], [-1.96, 9.55, 50.4], [-3.79, 9.4, 47.35], [-1.95, 9.59, 45.78], [-3.79, 9.4, 44.2], [-1.95, 9.59, 41.06], [-3.79, 9.4, 39.49], [-1.95, 9.59, 37.92], [-3.76, 9.43, 34.82], [-1.94, 9.61, 33.24], [-3.77, 9.43, 31.64], [-4.52, 7.74, 53.55], [-6.36, 7.55, 51.97], [-4.52, 7.73, 50.4], [-6.36, 7.59, 47.35], [-4.52, 7.78, 45.78], [-6.36, 7.59, 44.2], [-4.51, 7.78, 41.06], [-6.35, 7.59, 39.49], [-4.52, 7.78, 37.92], [-6.33, 7.62, 34.81], [-4.5, 7.82, 33.24], [-6.33, 7.62, 31.64], [1.03, 8.34, 53.55], [-0.81, 8.15, 51.97], [1.03, 8.34, 50.4], [-0.8, 8.19, 47.35], [1.03, 8.38, 45.78], [-0.8, 8.19, 44.2], [1.04, 8.38, 41.06], [-0.8, 8.2, 39.49], [1.04, 8.38, 37.92], [-0.77, 8.22, 34.81], [1.05, 8.42, 33.23], [-0.78, 8.23, 31.64], [-1.53, 6.53, 53.55], [-3.37, 6.34, 51.97], [-1.53, 6.53, 50.4], [-3.37, 6.38, 47.35], [-1.53, 6.57, 45.78], [-3.37, 6.38, 44.2], [-1.53, 6.57, 41.06], [-3.36, 6.38, 39.49], [-1.53, 6.57, 37.92], [-3.33, 6.42, 34.82], [-1.49, 6.6, 33.23], [-3.35, 6.42, 31.68], [-4.09, 4.72, 53.55], [-5.93, 4.53, 51.97], [-4.1, 4.71, 50.4], [-5.93, 4.57, 47.35], [-4.09, 4.76, 45.78], [-5.93, 4.57, 44.2], [-4.09, 4.76, 41.06], [-5.93, 4.57, 39.49], [-4.09, 4.76, 37.92], [-5.9, 4.6, 34.82], [-4.05, 4.79, 33.26], [-5.87, 4.58, 31.67], [-0.68, 0.49, 53.55], [2.18, 6.94, 51.97], [-0.68, 0.49, 50.4], [2.18, 6.98, 47.35], [-0.67, 0.53, 45.78], [2.18, 6.98, 44.2], [-0.67, 0.53, 41.06], [2.19, 6.99, 39.49], [-0.67, 0.53, 37.92], [2.22, 7.02, 34.8], [-0.64, 0.56, 33.22], [2.22, 7.03, 31.65], [1.46, 5.32, 53.55], [-0.38, 5.13, 51.97], [1.46, 5.32, 50.4], [-0.38, 5.17, 47.35], [1.46, 5.36, 45.78], [-0.38, 5.17, 44.2], [1.46, 5.36, 41.06], [-0.38, 5.18, 39.49], [1.46, 5.36, 37.92], [-0.34, 5.2, 34.8], [1.49, 5.39, 33.23], [-0.35, 5.19, 31.63], [-1.11, 3.51, 53.55], [-2.94, 3.32, 51.97], [-1.11, 3.51, 50.4], [-2.94, 3.36, 47.35], [-1.1, 3.55, 45.78], [-2.94, 3.36, 44.2], [-1.1, 3.55, 41.06], [-2.94, 3.36, 39.49], [-1.1, 3.55, 37.92], [-2.9, 3.39, 34.82], [-1.08, 3.58, 33.23], [-2.92, 3.4, 31.65], [-4.95, 10.76, 53.55], [2.61, 3.92, 51.97], [-4.95, 10.75, 50.4], [2.61, 3.96, 47.35], [-4.94, 10.8, 45.78], [2.61, 3.96, 44.2], [-4.94, 10.8, 41.06], [2.61, 3.97, 39.49], [-4.94, 10.8, 37.92], [2.64, 4.0, 34.81], [-4.91, 10.83, 33.24], [2.66, 3.99, 31.66], [-7.51, 8.95, 53.55], [0.04, 2.11, 51.97], [-7.51, 8.94, 50.4], [0.05, 2.15, 47.35], [-7.51, 8.98, 45.78], [0.05, 2.15, 44.2], [-7.5, 8.99, 41.06], [0.05, 2.16, 39.49], [-7.5, 8.99, 37.92], [0.08, 2.19, 34.8], [-7.48, 9.01, 33.22], [0.08, 2.19, 31.63]], "largest_force_eV_per_A": 0.028}, "notes_on_the_results": {"warnings": ["Ca₃PN's bare levels, and so the dipole, are those of its partly filled plane, and may be far from a real surface's. So may the line-up, where the crystals hardly bond.", "In r²SCAN's narrower gaps the two crystals' bands overlap, so charge that passes between them may make the offsets too small."]}, "run_times": ["structure search with the learned potential PET-MAD and D3 (237 atoms): 310 s on 16 vCPUs (AMD EPYC).", "r²SCAN+rVV10 potentials and edges of a bulk crystal in our DFT code, 2 runs (5 to 6 atoms): 4 to 7 s each on 16 vCPUs (AMD EPYC).", "HSE06 band edges of a bulk crystal in our DFT code, 2 runs (5 to 6 atoms): 7 to 10 s each on 16 vCPUs (AMD EPYC).", "r²SCAN+rVV10 relaxation of a slab in our DFT code, 3 runs (105 to 237 atoms): 55 to 1,796 s each on 16 vCPUs (AMD EPYC, Intel Xeon).", "r²SCAN+rVV10 single point of a slab in our DFT code (237 atoms): 276 s on 60 vCPUs (Intel Xeon).", "r²SCAN+rVV10 single point of a slab in our DFT code, 2 runs (105 to 132 atoms): 124 to 170 s each on 16 vCPUs (AMD EPYC, Intel Xeon)."]}